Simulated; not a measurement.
{"series": "Paramagnetic pairs with an interstitial O in monoclinic ZrO₂, at the charge -2", "what_changes": "its partner (a small v is a vacancy)", "about": "These values are gathered from the members' own records, and the series may have further members that aren't given here. A pair of members is compared in the methods that have both. The methods disagree on it if two put it in opposite orders, each by more than any stated margin, and it's otherwise too close to tell if one is within that margin. Signs are counted likewise. A percentage is null where the mean size is within the margin. Agreement between methods doesn't show that they're right.", "quantities": [{"quantity": "the principal hyperfine coupling of ¹⁷O, for the shell and along the axis where it's largest in HSE06, in MHz", "methods_and_checks": ["These are calculated by DFT in VASP, in HSE06, a dielectric-dependent PBE0, r²SCAN and PBEsol, all at HSE06's static structure, with no spin–orbit coupling. Even in the hybrids, a small isotropic part can be off by tens of per cent or more for that reason, as each record's tests on radicals show. Each cell has one k-point. For the same spin density a coupling goes as 1/S. Against measured couplings, HSE06's median error in size was 7% for nuclei other than transition-metal guests' own, which passed our check, and 39% for those, which missed it: d³ and d⁵ ions were too small, and the d⁷ and d⁸ ions of Co, Ni and Cu too large."], "members": [{"member": "Cl_O, S = 1/2", "note": "on site 2 of O's 2 kinds (3 Zr at a mean 2.09 Å in the crystal); a small coupling of Zr is rough; the PAW file's error in its metal's a is large", "HSE06": -11.4, "DD-PBE0": -11.3, "r²SCAN": -14.7, "PBEsol": -8.71}, {"member": "Nb_Zr, S = 1/2", "note": "a small coupling of Zr is rough; the PAW file's error in its metal's a is large", "HSE06": -11.1, "DD-PBE0": -11.0, "r²SCAN": -13.0, "PBEsol": -10.1}], "agreement": {"margin": 1.0, "all methods": {"on_each_member's_sign": {"agree": 2, "disagree": 0}, "on_each_pair's_order": {"agree": 0, "disagree": 1}}, "DD-PBE0 against HSE06": {"on_each_member's_sign": {"agree": 2, "disagree": 0}, "on_each_pair's_order": {"agree": 0, "disagree": 0, "too_close_to_tell": 1}, "mean_difference": 0.1, "mean_absolute_difference_as_percent_of_the_mean_size": 0.9, "mean_absolute_difference_in_changes_between_members_as_percent_of_their_mean_size": null}, "r²SCAN against HSE06": {"on_each_member's_sign": {"agree": 2, "disagree": 0}, "on_each_pair's_order": {"agree": 0, "disagree": 0, "too_close_to_tell": 1}, "mean_difference": -2.6, "mean_absolute_difference_as_percent_of_the_mean_size": 23.1, "mean_absolute_difference_in_changes_between_members_as_percent_of_their_mean_size": null}, "PBEsol against HSE06": {"on_each_member's_sign": {"agree": 2, "disagree": 0}, "on_each_pair's_order": {"agree": 0, "disagree": 0, "too_close_to_tell": 1}, "mean_difference": 1.84, "mean_absolute_difference_as_percent_of_the_mean_size": 16.4, "mean_absolute_difference_in_changes_between_members_as_percent_of_their_mean_size": null}}}, {"quantity": "the principal hyperfine coupling of ⁹¹Zr, for the shell and along the axis where it's largest in HSE06, in MHz", "methods_and_checks": ["These are calculated by DFT in VASP, in HSE06, a dielectric-dependent PBE0, r²SCAN and PBEsol, all at HSE06's static structure, with no spin–orbit coupling. Even in the hybrids, a small isotropic part can be off by tens of per cent or more for that reason, as each record's tests on radicals show. Each cell has one k-point. For the same spin density a coupling goes as 1/S. Against measured couplings, HSE06's median error in size was 7% for nuclei other than transition-metal guests' own, which passed our check, and 39% for those, which missed it: d³ and d⁵ ions were too small, and the d⁷ and d⁸ ions of Co, Ni and Cu too large."], "members": [{"member": "Cl_O, S = 1/2", "note": "on site 2 of O's 2 kinds (3 Zr at a mean 2.09 Å in the crystal); a small coupling of Zr is rough; the PAW file's error in its metal's a is large", "HSE06": 94.6, "DD-PBE0": 100.0, "r²SCAN": 75.7, "PBEsol": 59.2}, {"member": "Nb_Zr, S = 1/2", "note": "a small coupling of Zr is rough; the PAW file's error in its metal's a is large", "HSE06": -12.8, "DD-PBE0": -13.2, "r²SCAN": -11.6, "PBEsol": -16.4}], "agreement": {"margin": 1.0, "all methods": {"on_each_member's_sign": {"agree": 2, "disagree": 0}, "on_each_pair's_order": {"agree": 1, "disagree": 0}}, "DD-PBE0 against HSE06": {"on_each_member's_sign": {"agree": 2, "disagree": 0}, "on_each_pair's_order": {"agree": 1, "disagree": 0}, "mean_difference": 2.5, "mean_absolute_difference_as_percent_of_the_mean_size": 5.4, "mean_absolute_difference_in_changes_between_members_as_percent_of_their_mean_size": 5.4}, "r²SCAN against HSE06": {"on_each_member's_sign": {"agree": 2, "disagree": 0}, "on_each_pair's_order": {"agree": 1, "disagree": 0}, "mean_difference": -8.85, "mean_absolute_difference_as_percent_of_the_mean_size": 18.7, "mean_absolute_difference_in_changes_between_members_as_percent_of_their_mean_size": 18.7}, "PBEsol against HSE06": {"on_each_member's_sign": {"agree": 2, "disagree": 0}, "on_each_pair's_order": {"agree": 1, "disagree": 0}, "mean_difference": -19.5, "mean_absolute_difference_as_percent_of_the_mean_size": 36.3, "mean_absolute_difference_in_changes_between_members_as_percent_of_their_mean_size": 29.6}}}]}